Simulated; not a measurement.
{"series": "Pairs of S on a site of N with a defect on a site of Ga in wurtzite GaN, at the charge -1", "what_changes": "the partner", "about": "These values are gathered from the members' own records, and the series may have further members that aren't given here. A pair of members is compared in the methods that have both. The methods disagree on it if two put it in opposite orders, each by more than any stated margin, and it's otherwise too close to tell if one is within that margin. Signs are counted likewise. A percentage is null where the mean size is within the margin. Agreement between methods doesn't show that they're right.", "quantities": [{"quantity": "the relaxation volume with the Fermi level tied to the valence band's edge, in Å³", "methods_and_checks": ["Plane-wave PAW DFT, from supercells' stresses, with each method on its own lattice. Against measurements, and as a share of their mean size, HSE06 missed the volumes of 12 dopants in Si, Ge, GaAs and diamond by 20% on average, the pressure shifts of 16 levels in Si, Ge, GaAs and InP by 19%, and the traceless dipoles of 6 defects in Si and diamond by 26%, with every clear sign right. Most of those levels' shifts are largely the band's own. No other host was checked, and so no oxide or nitride."], "members": [{"member": "Li on a site of Ga", "HSE06": 10.9, "DD-r²SCAN": 10.8, "r²SCAN": 10.7, "HSEsol": 10.4}, {"member": "a vacancy of Ga", "HSE06": 9.3, "DD-r²SCAN": 9.1, "r²SCAN": 8.7}], "agreement": {"margin": 0.7, "all methods": {"on_each_member's_sign": {"agree": 2, "disagree": 0}, "on_each_pair's_order": {"agree": 1, "disagree": 0}}, "DD-r²SCAN against HSE06": {"on_each_member's_sign": {"agree": 2, "disagree": 0}, "on_each_pair's_order": {"agree": 1, "disagree": 0}, "mean_difference": -0.15, "mean_absolute_difference_as_percent_of_the_mean_size": 1.5, "mean_absolute_difference_in_changes_between_members_as_percent_of_their_mean_size": 6.3}, "r²SCAN against HSE06": {"on_each_member's_sign": {"agree": 2, "disagree": 0}, "on_each_pair's_order": {"agree": 1, "disagree": 0}, "mean_difference": -0.4, "mean_absolute_difference_as_percent_of_the_mean_size": 4.0, "mean_absolute_difference_in_changes_between_members_as_percent_of_their_mean_size": 25.0}}}]}